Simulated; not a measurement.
{"property": "segregation of a dopant, solute or vacancy to a planar fault", "host": "GaAs", "host_structure": "zinc-blende", "fault": "antiphase boundary on (1 1 0)", "guest": "Zr on a site of Ga, at a charge of +1", "series": ["Guests on sites of Ga at the antiphase boundary on (1 1 0) in zinc-blende GaAs"], "definition": "A segregation energy is that of the cell with the guest at a site, less that with it at the reference, 9.1 Å from the fault's middle. A negative one means that the fault binds the guest. The two elements change places across the boundary, so that as built like atoms bond, as many of each. As the clean fault relaxed, its two sides moved 0.3 Å sideways from the ideal structure's. The cell has a uniform background of opposite charge, and no free carriers. The record is for this charge alone, which needn't be the stable one.", "method": "r²SCAN in VASP 6.6.1, with plane waves and PAW, in a fixed periodic cell of 216 sites, in which the faults lie 18 Å apart and the guest 11.3 Å from its images. The learned potential PET-MAD, which knows no charge, relaxed 20 starts, with the guest or its neighbours pushed off each site. r²SCAN relaxed every atom, from each ideal site and from a form off it, shaken and without symmetry. It took the PAW files As, Ga and Zr_sv, and our own optimiser moved the atoms. Any Bader charges are critic2's, on VASP's grid, and any moments are within the PAW spheres. The plane waves had a cutoff of 350 eV, with Gaussian smearing of 0.01 eV, and energies are taken to zero width. The k-mesh was 2×2×1, shifted off Γ. Each final structure was run with and without spin, unless it had closed shells and a gap of over 0.4 eV, and the lower state kept. HSE06 and PBEsol repeated the main sites as single points on r²SCAN's structures, at 350 and 350 eV. The structures were scaled by 1.002 for PBEsol, which brings the pure host to that functional's own volume. HSE06 began from r²SCAN's spin, at the one k-point (¼, ¼, ¼) and with a coarser grid for the orbitals, and its energies add r²SCAN's change from those to its own mesh and grid. There is no spin–orbit coupling, and no vibration or temperature. Neighbours are listed out to 3.00 Å, or to 1.22 times the nearest one's distance if that is more. The clean fault's and the perfect crystal's values are from smaller cells, with their own meshes and cutoffs. VASP's warning BRMIX is harmless where it comes from starting a charged cell with neutral atoms' densities.", "known_errors": "No segregation energy has been checked against a measurement. Wider or longer cells moved ten guests' energies by 0.003 eV (3%) on average, and at most by 0.019. A search with about three times the starts, and harder shakes, changed one of 32 cases drawn at random by over 0.01 eV: an interstitial H, by 0.08. None of those guests had a lone pair. Any checks and tests that are quoted were made in another program, our DFT code, on like cells. On 33 cases in semiconductors, the two programs' segregation energies differed on average by 0.005 eV (2%) in r²SCAN and 0.004 (2%) in HSE06, and at most by 0.04 of 1.5 eV.", "segregation_energy_on_the_site_nearest_the_fault's_middle_eV": {"r2SCAN": 0.564, "HSE06": 0.573, "PBEsol": 0.317}, "agreement": "The methods agree on the sign. They span 0.256, or 53% of their mean size.", "lowest_site_near_the_fault": {"height_ang": -3.02, "segregation_energy_eV": {"r2SCAN": -0.074, "HSE06": -0.068, "PBEsol": -0.067}}, "sites": [{"height_ang": -0.95, "segregation_energy_eV": {"r2SCAN": 0.564, "HSE06": 0.573, "PBEsol": 0.317}, "r2SCAN": {"without_the_guest": {"neighbours_ang": "1 Ga at 2.415, 1 As at 2.460, 2 As at 2.480"}, "neighbours_ang": "2 As at 2.584, 1 Ga at 2.628, 1 As at 2.945, 2 As at 3.141", "move_off_the_site_ang": 0.96, "bader_charge_e": 1.6, "gap_on_a_mesh_that_misses_the_band_edges_eV": 0.94}}, {"height_ang": -3.02, "segregation_energy_eV": {"r2SCAN": -0.074, "HSE06": -0.068, "PBEsol": -0.067}, "r2SCAN": {"without_the_guest": {"neighbours_ang": "2 As at 2.452, 1 As at 2.465, 1 As at 2.487"}, "neighbours_ang": "2 As at 2.590, 1 As at 2.600, 1 As at 2.628", "move_off_the_site_ang": 0.06, "bader_charge_e": 1.7, "gap_on_a_mesh_that_misses_the_band_edges_eV": 0.57}}, {"height_ang": -5.05, "segregation_energy_eV": {"r2SCAN": -0.027}, "r2SCAN": {"without_the_guest": {"neighbours_ang": "1 As at 2.446, 1 As at 2.451, 2 As at 2.456"}, "neighbours_ang": "1 As at 2.584, 2 As at 2.592, 1 As at 2.597", "move_off_the_site_ang": 0.03, "bader_charge_e": 1.7, "gap_on_a_mesh_that_misses_the_band_edges_eV": 0.73}}, {"height_ang": -7.03, "segregation_energy_eV": {"r2SCAN": -0.017}, "r2SCAN": {"without_the_guest": {"neighbours_ang": "2 As at 2.455, 2 As at 2.462"}, "neighbours_ang": "2 As at 2.592, 2 As at 2.599", "move_off_the_site_ang": 0.02, "bader_charge_e": 1.7, "gap_on_a_mesh_that_misses_the_band_edges_eV": 0.75}}, {"height_ang": 9.05, "role": "the reference", "stands_at_eV": 0.0, "r2SCAN": {"without_the_guest": {"neighbours_ang": "4 As at 2.454"}, "neighbours_ang": "4 As at 2.592", "move_off_the_site_ang": 0.01, "bader_charge_e": 1.7, "gap_on_a_mesh_that_misses_the_band_edges_eV": 0.8}}], "clean_fault_r2SCAN": {"energy_mJ_per_m2": 497, "expansion_along_the_normal_ang": 0.044, "volume_for_each_site_ang3": 22.86}, "perfect_crystal_r2SCAN": {"space_group": "F-43m (216)", "unstrained_cell_to_which_the_indices_refer": {"a_ang": 5.672, "b_ang": 5.672, "c_ang": 5.672, "alpha": 90.0, "beta": 90.0, "gamma": 90.0}, "bulk_modulus_at_fixed_shape_and_sites_GPa": 74, "unstrained_gap_on_its_own_denser_mesh_eV": 0.98}, "structures_r2SCAN": {"about": "The atoms are those nearest the guest, in Å from it, with z along the fault's normal.", "cell_ang": [[0.0, 11.344, 0.0], [-12.032, 0.0, 0.0], [0.0, 0.0, 36.183]], "at_a_height_of_-0.95_ang": ["Zr 0.000 0.000 0.000", "As 2.192 0.943 -0.992", "As -2.192 0.943 -0.993", "Ga -0.001 -2.424 1.013", "As 0.001 -1.632 -2.452", "As 2.014 2.092 1.198", "As -2.014 2.092 1.198", "As -0.001 -0.817 3.067", "Ga 0.000 3.577 1.091", "Ga 2.025 0.575 3.206", "Ga -2.027 0.575 3.206", "Ga -4.079 -0.642 -0.778", "Ga 4.080 -0.641 -0.777", "Ga 2.041 2.470 -2.955", "Ga -2.039 2.470 -2.955", "As 2.071 -3.671 1.257", "As -2.073 -3.671 1.257"], "at_the_reference": ["Zr 0.000 0.000 0.000", "As -0.006 1.498 -2.114", "As -0.005 1.500 2.112", "As -2.112 -1.505 0.000", "As 2.109 -1.510 0.000", "Ga 4.050 0.025 -0.001", "Ga -4.055 0.027 -0.001", "Ga -0.005 -0.019 4.070", "Ga -0.003 -0.020 -4.072", "Ga 2.045 2.883 -2.039", "Ga 2.022 -2.881 -2.068", "Ga 2.021 -2.881 2.068", "Ga 2.046 2.884 2.038", "Ga -2.025 -2.879 -2.067", "Ga -2.027 -2.879 2.066", "Ga -2.054 2.885 -2.039", "Ga -2.054 2.885 2.038"]}, "run_times": ["r²SCAN relaxation of the perfect crystal, in VASP (2 atoms): 119 s on 16 vCPUs (AMD EPYC).", "a search of a boundary's structures on the learned potential PET-MAD (36 atoms): 44 s on 16 vCPUs (AMD EPYC).", "r²SCAN relaxation of a fault, with single points of it and of the perfect crystal, in VASP (36 atoms): 2,932 s on 32 vCPUs (AMD EPYC).", "a search of a guest's sites and forms on the learned potential PET-MAD (216 atoms): 152 s on 16 vCPUs (AMD EPYC).", "r²SCAN runs of the wide cell without a guest, in VASP, 2 runs (216 atoms): 410 to 3,442 s each on 32 vCPUs (AMD EPYC, Intel Xeon).", "r²SCAN relaxation and single point of a guest at one site, in VASP, 10 runs (216 atoms): 1,665 to 6,338 s each on 32 vCPUs (AMD EPYC, Intel Xeon).", "HSE06 single points on r²SCAN's structures, in VASP, 3 runs (216 atoms): 2,953 to 3,323 s each on 32 vCPUs (AMD EPYC, Intel Xeon).", "PBEsol search for the perfect crystal's volume, in VASP (2 atoms): 22 s on 16 vCPUs (Intel Xeon).", "PBEsol single points on r²SCAN's structures, in VASP, 3 runs (216 atoms): 329 to 1,598 s each on 32 vCPUs (AMD EPYC)."]}